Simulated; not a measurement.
{"formula": "CaBiO2At", "space_group": "I4mm", "property": "band gap", "method": {"name": "HSE06, without phonons or spin–orbit coupling, but for the values that name the coupling", "program": "dft", "known_error": "In our tests on 56 compounds of Tl, Pb or Bi, HSE06 without spin–orbit coupling missed the measured gap by 0.5 eV on average, and was usually too wide."}, "notes": ["The change that spin–orbit coupling makes to the gap is from HSE06 made self-consistent with it.", "The gap with the coupling is the one to compare with measurement.", "In our tests on 16 gaps under 4 eV, HSE06 with the coupling was 0.2 eV narrower than measured on average, and it can be 1 eV narrower in an ionic crystal.", "Coordinates of k are in the reciprocal axes of the conventional cell.", "The remaining notes are on the crystal's structure and ground state.", "Nearly all the compounds of At from which the hull is built are copies of like elements' compounds, so a missing competing phase is likelier than usual.", "Spin–orbit coupling, left out unless a result names it, is strong in At. In our r²SCAN tests it raised four astatides' formation energies by 0.2 eV per At atom, lowered KAtF₄'s by as much, and narrowed the astatides' gaps by up to 0.9 eV.", "The ground state's two gaps alone don't show whether spin–orbit coupling has inverted the bands."], "structure": {"cell": {"a": 4.027, "c": 13.749}, "sites": [["Ca", "2a", 0, 0, 0], ["Bi", "2a", 0, 0, 0.3453], ["O", "4b", 0, 0.5, 0.418], ["At", "2a", 0, 0, 0.6569]], "relaxed_in": "r²SCAN", "starting_structure": "a guess, made by putting other elements into another crystal's structure, with its cell estimated from like compounds, by learned potentials and a fit to DFT's volumes"}, "values": {"band_gap_eV": 1.88, "gap_type": "indirect", "valence_top_at": "zone-boundary point k = (0.5, 0, 0.5)", "conduction_bottom_at": "zone-boundary point k = (0, 0, 1)", "least_direct_gap_eV": 2.33, "least_direct_gap_at": "zone-boundary point k = (0, 0, 1)", "band_gap_with_spin_orbit_eV": 1.09, "least_direct_gap_with_spin_orbit_eV": 1.15}, "ground_state": {"method": "r²SCAN", "program": "dft", "energy_above_hull_meV_per_atom": 0, "band_gap_eV": 1.57, "band_gap_with_spin_orbit_eV": 0.83, "magnetic_order": "none"}, "run_times": {"this_property": ["HSE06 single point with band energies (5 atoms, 147 k-points, bands at 2 k-points): 25 s on 16 vCPUs (Intel Xeon).", "HSE06+SOC single point with band energies (5 atoms, 147 k-points, bands at 3 k-points): 4.0 min on 16 vCPUs (Intel Xeon).", "Together these used 70 vCPU-minutes."]}}